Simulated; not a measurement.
{"formula": "Gd2TiMoO8", "space_group": "I-4", "property": "magnetic ground state among collinear orders", "method": {"name": "r²SCAN", "program": "dft", "known_error": "On compounds whose moments are Gd's in our tests, it told rightly whether a magnet has a net moment or is an antiferromagnet in 74 of 88, and gave a net moment to 14 of the 68 antiferromagnets. Its competing phases and elements may have used any of our builds. Put on one zero, their energies agreed within 0.13 meV per atom in nine of ten, but about one magnetic run in fifty ended in another state."}, "notes": ["The moments are spins alone, and a site's is that within a sphere whose radius is about 0.4 of its atom's shortest bond.", "A label such as Gd1 counts that element's sites, in the structure's order.", "The gap in r²SCAN is typically 20 to 30% too narrow, by our tests."], "caution": "Some of these results are doubtful; see the notes after them.", "structure": {"cell": {"a": 5.187, "c": 11.177}, "sites": [["Gd", "2a", 0, 0, 0], ["Gd", "2c", 0, 0.5, 0.25], ["Ti", "2b", 0, 0, 0.5], ["Mo", "2d", 0, 0.5, 0.75], ["O", "8g", 0.1574, 0.2537, 0.8333], ["O", "8g", 0.1659, 0.7488, 0.4121]], "relaxed_in": "r²SCAN", "starting_structure": "a guess, made by putting other elements into another crystal's structure, and relaxing or resizing it with learned potentials"}, "values": {"magnetic_order": "ferrimagnetic", "kind_of_order_is_decided_in_this_method": true, "net_moment_μB_per_formula_unit": 0.0, "site_moments_μB": {"Gd1": 6.89, "Gd2": -6.89}, "list_of_orders": [{"order": "the ground state's order (spins opposed in all of the Gd1–Gd2 pairs at 3.81 Å, none of the Gd1–Gd1 pairs at 5.19 Å and none of the Gd2–Gd2 pairs at 5.19 Å)", "energy_meV_per_magnetic_atom": -0.9}, {"order": "spins opposed in 3/4 of the Gd1–Gd2 pairs at 3.81 Å, half of the Gd1–Gd1 pairs at 5.19 Å and half of the Gd2–Gd2 pairs at 5.19 Å", "energy_meV_per_magnetic_atom": -0.7}, {"order": "spins opposed in half of the Gd1–Gd2 pairs at 3.81 Å, all of the Gd1–Gd1 pairs at 5.19 Å and all of the Gd2–Gd2 pairs at 5.19 Å", "energy_meV_per_magnetic_atom": -0.5}, {"order": "parallel spins", "energy_meV_per_magnetic_atom": 0}]}, "ground_state": {"method": "r²SCAN", "program": "dft", "energy_above_hull_meV_per_atom": 0}, "notes_on_the_results": {"notes": ["By their coarse meshes of k-points, the list's energies can be several meV off.", "The lowest orders that were compared lie within 1 meV per magnetic atom of each other, so in this method the crystal would order only below about 10 K, if at all, unless other pairs of spins couple more strongly.", "Its opposed Gd moments are equal, as in an antiferromagnet, and it counts as ferrimagnetic only because no symmetry relates their sites. Spins are opposed in all of the Gd1–Gd2 pairs at 3.81 Å and in none of the Gd1–Gd1 pairs at 5.19 Å.", "This is the lowest state found from seven collinear starts. The list's distances and energies, per Gd, are from rougher runs with fewer k-points, on the structure relaxed from parallel spins. With the full k-points, and relaxed only where that promised a gain, this state lies 0.9 meV per Gd below parallel spins. Relaxing this order promised next to no gain, so its structure is the one to which the parallel start relaxed. The list leaves out further states, from −0.5 up."]}}